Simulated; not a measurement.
{"material": "I-4 ZnGa₂S₄(100) on Pbca HfO₂(010)", "family": "junctions of semiconductors and insulators", "design": {"substrate": "HfO2 Pbca", "film": "ZnGa2S4", "fit": 1}, "method": "One abrupt interface between two stoichiometric slabs in vacuum, at 0 K, with the film strained to the substrate. Indices are on the axes of each space group's standard setting. Each crystal was relaxed beforehand in r²SCAN+rVV10 in VASP. The learned potential PET-MAD ranked its faces and endings, and with D3 chose the arrangement, and but for magnetic metals and some other magnets set the film's thinning and inner displacements and each slab's far face, which DFT holds as they are. r²SCAN+rVV10 in our DFT code (PAW, 480 eV, dipole correction) relaxed up to 6 Å on each side of the interface, and the same atoms of each slab alone, for up to three pairs of endings. The values are those of the pair with the highest work of separation less the cost of its two cuts, which is the potential's less what the bare slabs gain in DFT. That pair's bare substrate is then looked up in a table, made once beforehand, of the slabs that this library's calculations relaxed for the same cut of that face. The lowest in the same cell and on the same k-mesh is taken, unless one on another mesh, or in a smaller cell that tiles this one, is clearly lower. Any with more paired anions is passed over. The table's slab is run as it stands, in this cell and on this k-mesh, and here it's 0.12 J/m² lower than the search's own. So the work of separation, the substrate's bare levels and the dipole are that slab's. The bare film is the search's own, and may not be its lowest. The field that carries the joined cell's band edges to the interface is still fitted with the search's own slab. Band edges are those of the unstrained bulk crystals in HSE06, plus any spin–orbit shift, lined up by the atoms' potentials in each slab's middle, and followed to the interface along any field there. The spin–orbit shifts of HfO₂ and ZnGa₂S₄ are from r²SCAN in VASP.", "check_against_measurements": {"summary": "The valence offsets were compared with published measurements on 103 pairs, whatever face was measured, and the conduction offsets on 40, many of them derived from measured gaps. They were 0.91 and 0.93 eV off (root mean square). Half of the valence offsets were within 0.38 eV, but 19 missed by over 1 eV, and the worst by 3.9 eV. Sorted afterwards, those with a face that is said to be made neutral by a partly filled plane, or with a warning of a field, did no better than predicting no change, and those with a gap of over 6 eV were about 1.2 eV off. The work and the dipole are unchecked. About a fifth of the library was added after this comparison: most of its magnets, ordered alloys and semimetals, every crystal of over 24 atoms, and those with Pr, Nd or a noble gas.", "properties": {"valence offset": {"bar": "missed, with a mean error in a change of 0.92 eV, against a bar of 0.35 and 1.76 for predicting no change", "least_change_taken_as_resolved": "0.95 eV"}, "conduction offset": {"bar": "missed, with a mean error in a change of 0.70 eV, against a bar of 0.35 and 1.42 for predicting no change", "least_change_taken_as_resolved": "0.95 eV"}}}, "known_limit": "Our DFT code often warns that a k-mesh, which is shifted off Γ, lacks the crystal's symmetry. For 107 bulk crystals with that warning, the HSE06 gaps were within 0.1 eV of VASP's. Its effect on the slabs is untested.", "warnings": ["Nothing tests how far the two crystals would react in time, or whether this interface could be grown. Other faces, endings or oxygen contents can give very different values."], "caution": "Some of these results are doubtful; see the notes after them.", "substrate": {"formula": "HfO2", "space_group": "Pbca", "lattice_lengths_A": [5.037, 9.968, 5.214], "face": "(010)", "cells_in_the_ending": 1, "outer_planes_before_relaxing": "O₂, Hf₂ at 0.9 Å, O₂ at 1.8 Å, O₂ at 2.3 Å", "on_the_relaxed_bare_face": "each element's outermost atom lies at a depth of 0.0 Å for O and 1.1 Å for Hf", "hse06_gap_eV": 5.99, "r2scan_rvv10_gap_without_spin_orbit_coupling_eV": 4.88, "spin_orbit_coupling_included": true, "bare_ionisation_energy_eV": 9.22, "bare_electron_affinity_eV": 3.23}, "film": {"formula": "ZnGa2S4", "space_group": "I-4", "lattice_lengths_A": [5.279, 5.279, 10.337], "face": "(100)", "cells_in_the_ending": 1, "outer_planes_before_relaxing": "S₂, ZnGa₂ at 1.4 Å, S₄ at 2.7 Å (the cut goes through a plane of S₄, and leaves it partly filled, with S₂)", "on_the_relaxed_bare_face": "each element's outermost atom lies at a depth of 0.0 Å for S, 1.2 Å for Ga and 1.8 Å for Zn", "note": "The lattice lengths are the unstrained crystal's, and the bare levels the strained film's.", "hse06_gap_eV": 3.57, "r2scan_rvv10_gap_without_spin_orbit_coupling_eV": 2.95, "spin_orbit_coupling_included": true, "bare_ionisation_energy_eV": 7.72, "bare_electron_affinity_eV": 4.15}, "fit": "1 cell of ZnGa₂S₄(100) on 2 of HfO₂(010), with [010] along [001], in 52.5 Å² and 145 atoms; the film is strained by −1.2% and −2.5% in the plane and +2.2% along its normal", "values": {"valence_offset_eV": 2.66, "conduction_offset_eV": 0.24, "work_of_separation_J_per_m2": 0.97, "shortest_distance_across_A": 1.98, "interface_dipole_eV": 1.16, "alignment": "staggered (type II), with the lower conduction edge in HfO₂ and the higher valence edge in ZnGa₂S₄"}, "standard_errors": {}, "definitions": {"valence_offset_eV": "The film's valence edge less the substrate's.", "conduction_offset_eV": "The film's conduction edge less the substrate's.", "work_of_separation_J_per_m2": "The energy to part the interface into two relaxed slabs, with the film still strained.", "shortest_distance_across_A": "The shortest distance between an atom of the substrate and one of the film.", "interface_dipole_eV": "How far joining raises the film's levels against the substrate's, from where a common vacuum level puts them."}, "search": ["the learned potential PET-MAD, with D3's dispersion, relaxed 32 placings, and has a work of separation of 1.12 J/m² for this one, against its own bare slabs", "HfO₂ ends, before relaxing and in one cell of its face, in O₂, Hf₂ at 0.9 Å, O₂ at 1.8 Å, O₂ at 2.3 Å", "ZnGa₂S₄ ends, before relaxing and in one cell of its face, in S₂, ZnGa₂ at 1.4 Å, S₄ at 2.7 Å (the cut goes through a plane of S₄, and leaves it partly filled, with S₂)"], "other_endings": [], "bonding": "shortest distance across 1.98 Å (Ga–O, the film's atom first); contacts within 1.17 times their covalent radii and 0.7 Å of both atoms' shortest: Ga–O 3.8 per nm² at 1.98–2.02 Å, Zn–O 1.9 per nm² at 2.00 Å, S–Hf 5.7 per nm² at 2.47–2.76 Å", "structure": {"cell_A": [[0.0, 5.214, 0.0], [-10.074, 0.0, 0.0], [0.0, 0.0, 53.76]], "symbols": "O O Hf Hf O O O O Hf Hf O O O O Hf Hf O O O O Hf Hf O O O O Hf Hf O O O O Hf Hf O O O O Hf Hf O O O O Hf Hf O O O O Hf Hf O O O O Hf Hf O O O O Hf Hf O O O O Hf Hf O O O O Hf Hf O O O O Hf Hf O O O O Hf Hf O O O O Hf Hf O O S S Zn Ga Ga S S S S Zn Ga Ga S S S S Zn Ga Ga S S S S Zn Ga Ga S S S S Zn Ga Ga S S S S Zn Ga Ga S S S S Zn Ga Ga S S", "substrate_atoms": 96, "positions_from_the_learned_potential_A": [[-0.46, 4.41, 7.42], [-2.98, 3.42, 7.42], [-1.35, 2.94, 8.42], [-3.86, 4.88, 8.42], [-2.55, 1.2, 9.23], [-5.07, 1.41, 9.23], [-2.48, 3.92, 9.84], [-10.04, 3.9, 9.84], [-3.77, 2.38, 10.68], [-1.25, 0.23, 10.68], [-4.4, 0.66, 11.62], [-1.88, 1.95, 11.62], [-1.86, 4.57, 12.44], [-4.38, 3.25, 12.44], [-1.23, 2.79, 13.38], [-3.75, 5.03, 13.38], [-0.01, 1.24, 14.29], [-2.53, 1.36, 14.29], [-5.02, 3.97, 14.76], [-2.51, 3.85, 14.76], [-3.81, 2.42, 15.68], [-1.29, 0.18, 15.68], [-3.18, 0.64, 16.61], [-0.66, 1.96, 16.61], [-0.66, 4.57, 17.43], [-3.18, 3.25, 17.43], [-1.29, 2.79, 18.36], [-3.81, 5.03, 18.36], [-2.51, 1.24, 19.28], [-5.02, 1.36, 19.28], [-2.53, 3.97, 19.74], [-0.01, 3.85, 19.74], [-3.75, 2.42, 20.66], [-1.23, 0.18, 20.66], [-4.4, 0.67, 21.6], [-1.88, 1.95, 21.65], [-1.86, 4.57, 22.46], [-4.37, 3.29, 22.38], [-1.25, 2.84, 23.39], [-3.74, 5.06, 23.32], [-0.02, 1.26, 24.33], [-2.51, 1.4, 24.32], [-5.05, 4.03, 24.6], [-2.54, 3.96, 24.9], [-3.91, 2.48, 25.66], [-1.33, 0.33, 25.68], [-2.77, 1.32, 26.85], [-0.11, 1.18, 26.97], [-5.5, 4.41, 7.42], [-8.02, 3.42, 7.42], [-6.38, 2.94, 8.42], [-8.9, 4.88, 8.42], [-7.59, 1.2, 9.23], [-0.03, 1.41, 9.23], [-7.52, 3.92, 9.84], [-5.0, 3.9, 9.84], [-8.8, 2.38, 10.68], [-6.28, 0.23, 10.68], [-9.44, 0.66, 11.62], [-6.92, 1.95, 11.62], [-6.9, 4.57, 12.44], [-9.42, 3.25, 12.44], [-6.27, 2.79, 13.38], [-8.79, 5.03, 13.38], [-5.05, 1.24, 14.29], [-7.57, 1.36, 14.29], [-10.06, 3.97, 14.76], [-7.54, 3.85, 14.76], [-8.84, 2.42, 15.68], [-6.33, 0.18, 15.68], [-8.22, 0.64, 16.61], [-5.7, 1.96, 16.61], [-5.7, 4.57, 17.43], [-8.22, 3.25, 17.43], [-6.33, 2.79, 18.36], [-8.84, 5.03, 18.36], [-7.54, 1.24, 19.28], [-10.06, 1.36, 19.28], [-7.57, 3.97, 19.74], [-5.05, 3.85, 19.74], [-8.79, 2.42, 20.66], [-6.27, 0.18, 20.66], [-9.44, 0.65, 21.64], [-6.92, 1.95, 21.59], [-6.96, 4.54, 22.38], [-9.46, 3.24, 22.45], [-6.27, 2.8, 23.32], [-8.79, 4.97, 23.39], [-4.98, 1.32, 24.22], [-7.52, 1.27, 24.24], [-0.02, 3.93, 24.91], [-7.55, 3.76, 24.72], [-8.74, 2.26, 25.62], [-6.22, 0.25, 25.67], [-7.86, 0.65, 26.69], [-5.55, 1.88, 26.57], [-4.92, 2.37, 46.34], [-7.69, 4.89, 46.24], [-4.15, 1.31, 44.6], [-8.44, 0.68, 44.49], [-6.24, 3.59, 45.11], [-0.11, 4.88, 43.52], [-2.45, 2.39, 43.47], [-7.46, 2.36, 43.48], [-5.17, 4.87, 43.44], [-8.84, 3.59, 42.08], [-3.81, 3.64, 42.12], [-1.29, 1.02, 42.1], [-5.12, 2.29, 40.81], [-7.51, 4.98, 40.77], [-2.47, 4.85, 40.75], [-0.1, 2.34, 40.68], [-3.78, 1.0, 39.41], [-8.84, 1.01, 39.41], [-6.31, 3.62, 39.41], [-0.09, 4.89, 38.12], [-2.47, 2.37, 38.07], [-7.5, 2.24, 38.05], [-5.13, 4.95, 38.0], [-8.82, 3.61, 36.72], [-3.81, 3.62, 36.71], [-1.27, 1.01, 36.71], [-5.12, 2.29, 35.42], [-7.51, 4.98, 35.37], [-2.46, 4.84, 35.35], [-0.09, 2.35, 35.31], [-3.78, 1.0, 34.02], [-8.84, 1.01, 34.02], [-6.31, 3.62, 34.01], [-0.09, 4.84, 32.81], [-2.47, 2.38, 32.73], [-7.52, 2.28, 32.66], [-5.11, 4.93, 32.6], [-8.85, 3.66, 31.25], [-3.77, 3.59, 31.31], [-1.25, 0.98, 31.42], [-5.06, 2.18, 30.06], [-7.52, 0.02, 30.08], [-2.38, 4.84, 29.99], [-0.14, 2.26, 29.99], [-3.66, 0.99, 28.6], [-8.83, 1.06, 28.39], [-6.33, 3.67, 28.87], [-8.3, 3.27, 27.84], [-4.7, 4.4, 27.51]], "relaxed_positions_A": [[-0.46, 4.41, 7.42], [-2.98, 3.42, 7.42], [-1.35, 2.94, 8.42], [-3.86, 4.88, 8.42], [-2.55, 1.2, 9.23], [-5.07, 1.41, 9.23], [-2.48, 3.92, 9.84], [-10.04, 3.9, 9.84], [-3.77, 2.38, 10.68], [-1.25, 0.23, 10.68], [-4.4, 0.66, 11.62], [-1.88, 1.95, 11.62], [-1.86, 4.57, 12.44], [-4.38, 3.25, 12.44], [-1.23, 2.79, 13.38], [-3.75, 5.03, 13.38], [-0.01, 1.24, 14.29], [-2.53, 1.36, 14.29], [-5.02, 3.97, 14.76], [-2.51, 3.85, 14.76], [-3.81, 2.42, 15.68], [-1.29, 0.18, 15.68], [-3.18, 0.64, 16.61], [-0.66, 1.96, 16.61], [-0.66, 4.57, 17.43], [-3.18, 3.25, 17.43], [-1.29, 2.79, 18.36], [-3.81, 5.03, 18.36], [-2.51, 1.24, 19.28], [-5.02, 1.36, 19.28], [-2.53, 3.97, 19.74], [-0.01, 3.85, 19.74], [-3.75, 2.42, 20.66], [-1.23, 0.18, 20.66], [-4.38, 0.65, 21.58], [-1.86, 1.96, 21.63], [-1.85, 4.58, 22.45], [-4.35, 3.28, 22.37], [-1.25, 2.84, 23.39], [-3.74, 5.06, 23.32], [-0.02, 1.27, 24.31], [-2.51, 1.41, 24.3], [-5.06, 4.03, 24.59], [-2.54, 3.96, 24.88], [-3.91, 2.49, 25.67], [-1.33, 0.33, 25.66], [-2.78, 1.32, 26.84], [-0.12, 1.2, 26.94], [-5.5, 4.41, 7.42], [-8.02, 3.42, 7.42], [-6.38, 2.94, 8.42], [-8.9, 4.88, 8.42], [-7.59, 1.2, 9.23], [-0.03, 1.41, 9.23], [-7.52, 3.92, 9.84], [-5.0, 3.9, 9.84], [-8.8, 2.38, 10.68], [-6.28, 0.23, 10.68], [-9.44, 0.66, 11.62], [-6.92, 1.95, 11.62], [-6.9, 4.57, 12.44], [-9.42, 3.25, 12.44], [-6.27, 2.79, 13.38], [-8.79, 5.03, 13.38], [-5.05, 1.24, 14.29], [-7.57, 1.36, 14.29], [-10.06, 3.97, 14.76], [-7.54, 3.85, 14.76], [-8.84, 2.42, 15.68], [-6.33, 0.18, 15.68], [-8.22, 0.64, 16.61], [-5.7, 1.96, 16.61], [-5.7, 4.57, 17.43], [-8.22, 3.25, 17.43], [-6.33, 2.79, 18.36], [-8.84, 5.03, 18.36], [-7.54, 1.24, 19.28], [-10.06, 1.36, 19.28], [-7.57, 3.97, 19.74], [-5.05, 3.85, 19.74], [-8.79, 2.42, 20.66], [-6.27, 0.18, 20.66], [-9.42, 0.64, 21.62], [-6.9, 1.96, 21.57], [-6.94, 4.55, 22.37], [-9.45, 3.24, 22.44], [-6.26, 2.8, 23.32], [-8.79, 4.97, 23.38], [-4.98, 1.32, 24.2], [-7.52, 1.27, 24.21], [-0.01, 3.94, 24.87], [-7.55, 3.75, 24.7], [-8.73, 2.26, 25.61], [-6.21, 0.24, 25.68], [-7.87, 0.65, 26.66], [-5.56, 1.89, 26.54], [-4.91, 2.38, 46.35], [-7.68, 4.89, 46.25], [-4.14, 1.31, 44.61], [-8.43, 0.68, 44.5], [-6.23, 3.59, 45.12], [-0.1, 4.89, 43.52], [-2.44, 2.39, 43.48], [-7.45, 2.36, 43.49], [-5.16, 4.88, 43.45], [-8.83, 3.59, 42.09], [-3.8, 3.64, 42.13], [-1.28, 1.03, 42.1], [-5.11, 2.29, 40.82], [-7.5, 4.99, 40.78], [-2.46, 4.85, 40.76], [-0.09, 2.35, 40.69], [-3.77, 1.01, 39.42], [-8.83, 1.01, 39.42], [-6.3, 3.62, 39.41], [-0.08, 4.9, 38.13], [-2.46, 2.38, 38.08], [-7.49, 2.24, 38.06], [-5.11, 4.96, 38.01], [-8.81, 3.61, 36.73], [-3.8, 3.62, 36.72], [-1.26, 1.01, 36.72], [-5.11, 2.29, 35.43], [-7.5, 4.98, 35.38], [-2.45, 4.85, 35.36], [-0.08, 2.35, 35.31], [-3.77, 1.01, 34.03], [-8.83, 1.01, 34.03], [-6.3, 3.62, 34.02], [-0.07, 4.84, 32.8], [-2.45, 2.38, 32.74], [-7.51, 2.28, 32.66], [-5.11, 4.94, 32.6], [-8.83, 3.67, 31.26], [-3.76, 3.59, 31.34], [-1.23, 0.99, 31.43], [-5.05, 2.19, 30.05], [-7.5, 0.03, 30.06], [-2.38, 4.83, 30.01], [-0.13, 2.26, 29.98], [-3.63, 0.99, 28.62], [-8.84, 1.07, 28.39], [-6.31, 3.68, 28.87], [-8.28, 3.28, 27.81], [-4.68, 4.42, 27.49]], "largest_force_eV_per_A": 0.066}, "notes_on_the_results": {"warnings": ["ZnGa₂S₄'s bare levels, and so the dipole, are those of its partly filled plane, and may be far from a real surface's. So may the line-up, where the crystals hardly bond.", "The joined cell has rearranged, moving an atom of S in ZnGa₂S₄ by 1.4 Å, and another search could end elsewhere.", "Alone, the slab of HfO₂ has rearranged, moving an atom of O by 2.1 Å. Its bare levels are that slab's, and the work is measured against it.", "The method joins the film to the table's slab again only where under 0.5 J/m² of work is left, so this joined cell is the search's own, and may not be the lowest. A lower one would have a higher work, and could have another line-up and dipole.", "The comparison with measurements had each search's own bare slabs and joined cell, so it doesn't test a work that is found this way."]}, "run_times": ["structure search with the learned potential PET-MAD and D3 (145 atoms): 406 s on 16 vCPUs (AMD EPYC).", "r²SCAN+rVV10 potentials and edges of a bulk crystal in our DFT code, 2 runs (7 to 24 atoms): 5 to 12 s each on 16 vCPUs (AMD EPYC, Intel Xeon).", "HSE06 band edges of a bulk crystal in our DFT code (24 atoms): 25 s on 60 vCPUs (AMD EPYC).", "HSE06 band edges of a bulk crystal in our DFT code (7 atoms): 12 s on 16 vCPUs (AMD EPYC).", "r²SCAN+rVV10 relaxation of a slab in our DFT code, 3 runs (49 to 145 atoms): 62 to 750 s each on 16 vCPUs (AMD EPYC).", "r²SCAN+rVV10 single point of a slab in our DFT code, 3 runs (49 to 145 atoms): 20 to 225 s each on 16 vCPUs (AMD EPYC).", "r²SCAN+rVV10 single point of the table's slab in our DFT code (96 atoms): 58 s on 16 vCPUs (AMD EPYC).", "HSE06 band edges of HfO₂, at listed points and over the zone, in our DFT code (24 atoms): 34 s on 16 vCPUs (AMD EPYC).", "HSE06 band edges of ZnGa₂S₄, at listed points and over the zone, in our DFT code (7 atoms): 17 s on 16 vCPUs (AMD EPYC)."]}